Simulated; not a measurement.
{"series": "On CuCl₂(001), one Cu atom takes one THF after another", "what_changes": "their number", "about": "These values are gathered from the members' own records, and the series may have further members that aren't given here. A pair of members is compared in the methods that have both. The methods disagree on it if two put it in opposite orders, each by more than any stated margin, and it's otherwise too close to tell if one is within that margin. Signs are counted likewise. A percentage is null where the mean size is within the margin. Agreement between methods doesn't show that they're right.", "quantities": [{"quantity": "the energy of the whole removal from this site, in eV", "methods_and_checks": ["A model of a step in thermal atomic layer etching. Materials and reagents are varied systematically, so this pair needn't be a known or workable etch. Each value is the energy of its equation's right side less the left, so a large positive one is a very unfavourable step. What isn't in square brackets is a gas. Each gas is the one written molecule, though some would condense or form dimers, as those of Al and Ga do strongly. Plane-wave PAW DFT, with no zero-point terms. Learned potentials proposed the structures, r²SCAN+rVV10 converged them, and any other method is a single point on those. RPBE has no dispersion term, so can put a state that dispersion binds, as it does a large adsorbed molecule, far too high. This sort of step hasn't been checked against measurements on surfaces. With two or more ligands on the atom, one search alone can miss a far lower form. "], "members": [{"member": "1", "note": "[surface] + THF → [vacancy] + CuCl₂(THF). HSE06-D3(BJ), RPBE and rev-vdW-DF2 are less sure here.", "r²SCAN+rVV10": 2.55, "HSE06-D3(BJ)": 2.67, "rev-vdW-DF2": 2.11, "RPBE": 0.91}, {"member": "2", "note": "[surface] + 2 THF → [vacancy] + CuCl₂(THF)₂. HSE06-D3(BJ), RPBE and rev-vdW-DF2 are less sure here.", "r²SCAN+rVV10": 1.87, "HSE06-D3(BJ)": 2.11, "rev-vdW-DF2": 1.57, "RPBE": 0.91}], "agreement": {"margin": 0.03, "all methods but RPBE": {"on_each_member's_sign": {"agree": 2, "disagree": 0}, "on_each_pair's_order": {"agree": 1, "disagree": 0}}, "all methods": {"on_each_member's_sign": {"agree": 2, "disagree": 0}, "on_each_pair's_order": {"agree": 0, "disagree": 0, "too_close_to_tell": 1}}, "HSE06-D3(BJ) against r²SCAN+rVV10": {"on_each_member's_sign": {"agree": 2, "disagree": 0}, "on_each_pair's_order": {"agree": 1, "disagree": 0}, "mean_difference": 0.18, "mean_absolute_difference_as_percent_of_the_mean_size": 8.1, "mean_absolute_difference_in_changes_between_members_as_percent_of_their_mean_size": 17.6}, "rev-vdW-DF2 against r²SCAN+rVV10": {"on_each_member's_sign": {"agree": 2, "disagree": 0}, "on_each_pair's_order": {"agree": 1, "disagree": 0}, "mean_difference": -0.37, "mean_absolute_difference_as_percent_of_the_mean_size": 16.7, "mean_absolute_difference_in_changes_between_members_as_percent_of_their_mean_size": 20.6}, "RPBE against r²SCAN+rVV10": {"on_each_member's_sign": {"agree": 2, "disagree": 0}, "on_each_pair's_order": {"agree": 0, "disagree": 0, "too_close_to_tell": 1}, "mean_difference": -1.3, "mean_absolute_difference_as_percent_of_the_mean_size": 58.8, "mean_absolute_difference_in_changes_between_members_as_percent_of_their_mean_size": 100.0}}}, {"quantity": "the energy of the whole removal from the bulk crystal, in eV", "methods_and_checks": ["A model of a step in thermal atomic layer etching. Materials and reagents are varied systematically, so this pair needn't be a known or workable etch. Each value is the energy of its equation's right side less the left, so a large positive one is a very unfavourable step. What isn't in square brackets is a gas. Each gas is the one written molecule, though some would condense or form dimers, as those of Al and Ga do strongly. Plane-wave PAW DFT, with no zero-point terms. Learned potentials proposed the structures, r²SCAN+rVV10 converged them, and any other method is a single point on those. RPBE has no dispersion term, so can put a state that dispersion binds, as it does a large adsorbed molecule, far too high. This sort of step hasn't been checked against measurements on surfaces. With two or more ligands on the atom, one search alone can miss a far lower form. "], "members": [{"member": "1", "note": "[Cu's share of the crystal] + THF → CuCl₂(THF).", "r²SCAN+rVV10": 1.0, "HSE06-D3(BJ)": 1.07, "rev-vdW-DF2": 0.88, "RPBE": 0.18}, {"member": "2", "note": "[Cu's share of the crystal] + 2 THF → CuCl₂(THF)₂.", "r²SCAN+rVV10": 0.32, "HSE06-D3(BJ)": 0.51, "rev-vdW-DF2": 0.35, "RPBE": 0.18}], "agreement": {"margin": 0.03, "all methods but RPBE": {"on_each_member's_sign": {"agree": 2, "disagree": 0}, "on_each_pair's_order": {"agree": 1, "disagree": 0}}, "all methods": {"on_each_member's_sign": {"agree": 2, "disagree": 0}, "on_each_pair's_order": {"agree": 0, "disagree": 0, "too_close_to_tell": 1}}, "HSE06-D3(BJ) against r²SCAN+rVV10": {"on_each_member's_sign": {"agree": 2, "disagree": 0}, "on_each_pair's_order": {"agree": 1, "disagree": 0}, "mean_difference": 0.13, "mean_absolute_difference_as_percent_of_the_mean_size": 19.7, "mean_absolute_difference_in_changes_between_members_as_percent_of_their_mean_size": 17.6}, "rev-vdW-DF2 against r²SCAN+rVV10": {"on_each_member's_sign": {"agree": 2, "disagree": 0}, "on_each_pair's_order": {"agree": 1, "disagree": 0}, "mean_difference": -0.045, "mean_absolute_difference_as_percent_of_the_mean_size": 11.4, "mean_absolute_difference_in_changes_between_members_as_percent_of_their_mean_size": 22.1}, "RPBE against r²SCAN+rVV10": {"on_each_member's_sign": {"agree": 2, "disagree": 0}, "on_each_pair's_order": {"agree": 0, "disagree": 0, "too_close_to_tell": 1}, "mean_difference": -0.48, "mean_absolute_difference_as_percent_of_the_mean_size": 72.7, "mean_absolute_difference_in_changes_between_members_as_percent_of_their_mean_size": 100.0}}}]}